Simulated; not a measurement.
{"formula": "KAlP2S6", "space_group": "Fdd2", "property": "orbital make-up of the electronic states", "method": {"name": "r²SCAN+rVV10, with Löwdin's projections of the states", "program": "our DFT code", "known_error": "In our tests on 61 crystals, our DFT code and VASP agreed within 0.05 eV on a centre and 1 point on a share nine times in ten, but another choice of orbitals often changes a share by 10 to 60% of itself, and typically moves a centre by 0.1 eV, or by 0.3 for an early metal's d and 0.7 for a metal's p."}, "notes": ["Our DFT code projects the states on free atoms' orbitals, made orthogonal by Löwdin's method, and our own script averages over energy, so counts and shares are approximate.", "A shell's centre is the mean energy of the middle 80% of its filled states, over all its element's atoms, and its marks are the means around their 10% and 90% points. Its count includes its share of the bonds, so a formally empty shell has one too.", "Energies are from the valence-band top, and states are counted down to −17 eV. A shell may have gaps between its marks, so its centre is a mean and needn't be a level. Weight in a distant band can pull a mark far out, and the centre too.", "The shares of the highest filled and the lowest empty state are means over any states that are degenerate with them. Those within 0.3 eV can differ, since a flatter band nearby can outweigh that state.", "The remaining notes are on the crystal's structure and ground state.", "The gap in r²SCAN+rVV10 is typically 20 to 30% too narrow, by our tests."], "caution": "Some of these results are doubtful; see the notes after them.", "structure": {"cell": {"a": 9.008, "b": 10.78, "c": 21.023}, "sites": [["K", "8a", 0, 0, 0], ["Al", "8a", 0, 0, 0.3513], ["P", "16b", 0.1032, 0.439, 0.6903], ["S", "16b", 0.0111, 0.2297, 0.3666], ["S", "16b", 0.0478, 0.2581, 0.6784], ["S", "16b", 0.0528, 0.2247, 0.5267]], "relaxed_in": "r²SCAN+rVV10", "starting_structure": "a guess, made by putting other elements into another crystal's structure, and relaxing or resizing it with learned potentials"}, "values": {"filled_shells": {"K 3p": {"electrons_per_atom": 6.0, "centre_eV": -12.37, "lower_mark_eV": -12.8, "upper_mark_eV": -12.1}, "Al 3p": {"electrons_per_atom": 1.7, "centre_eV": null, "lower_mark_eV": null, "upper_mark_eV": -1.8}, "P 3p": {"electrons_per_atom": 2.9, "centre_eV": null, "lower_mark_eV": null, "upper_mark_eV": -2.6}, "S 3p": {"electrons_per_atom": 4.6, "centre_eV": -2.14, "lower_mark_eV": -5.7, "upper_mark_eV": -0.4}}, "shares_within_0.3_eV_of_the_valence_band_top_percent": {"S 3p": 94, "P 3p": 2, "the rest": 4}, "shares_within_0.3_eV_of_the_conduction_band_bottom_percent": {"S 3p": 36, "P 3p": 13, "Al 3p": 2, "the rest": 49}, "shares_of_the_highest_filled_state_percent": {"S 3p": 93, "P 3p": 3, "the rest": 4}, "shares_of_the_lowest_empty_state_percent": {"S 3p": 36, "P 3p": 13, "Al 3p": 2, "the rest": 50}}, "ground_state": {"method": "r²SCAN+rVV10", "program": "our DFT code", "energy_above_hull_meV_per_atom": 7, "magnetic_order": "none"}, "notes_on_the_results": {"notes": ["Part of Al 3p lies far down, among the s bands, which pull its lower mark down to −14.3 eV, and can pull its centre too, which comes out at −6.62 eV, so neither is given as a value.", "Part of P 3p lies far down, among the s bands, which pull its lower mark down to −12.9 eV, and can pull its centre too, which comes out at −6.79 eV, so neither is given as a value.", "The highest energy at which K 3p holds most of the states is −11.99 eV, and the next band begins 2.05 eV above that.", "The rest of the states lies in shells that aren't named, such as most elements' outer s, or in no orbital, as between the atoms. At the conduction-band bottom it is so large that the named shells are a poor description. Most metals' empty p shells aren't projected on, so their neighbours' counts and shares take in part of that weight.", "The remaining notes are on the crystal's structure and ground state.", "Another structure of this formula, one from our own calculations in space group Fdd2 too but with its atoms arranged differently, lies 5 meV per atom below the crystal."]}, "run_times": {"this_property": ["Our DFT code, r²SCAN+rVV10 single point with density of states (20 atoms, 4×4×4 k-mesh, 9×9×9 k-mesh for the density of states): 72 s on 16 vCPUs (AMD EPYC)."]}}